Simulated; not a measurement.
{"property": "nucleation of a metal on a surface: a small cluster, flat against heaped", "metal": "Sb", "atoms": 3, "substrate": "bare RuAl(110)", "series": ["Sb clusters on bare RuAl(110), by the number of atoms", "Clusters of 3 atoms on bare RuAl(110), by the metal", "Clusters of 3 Sb atoms, by the substrate"], "slab": "The slab was cut from the bulk crystal, with 4 atomic layers. The lowest 2 are held at the bulk's places. Its cell has 64 atoms. In r²SCAN+rVV10 this slab is slightly lower with weak magnetic moments, which may be an artefact of the functional.", "method": "Plane-wave PAW DFT, with a dipole correction, a 3×3 k-mesh and 0.15 eV of Gaussian smearing, from which the energies are extrapolated to none. PBEsol (cutoff 420 eV) chose the structures. r²SCAN+rVV10 (450 eV) and RPBE (420 eV) relaxed those again wherever they give a value, with no wider search. All are on r²SCAN+rVV10's lattice. In the DFT code each final energy had a search for lower electronic states with collinear spins, which doesn't try every magnetic order. There is no spin–orbit, zero-point or thermal term, and no vibrations were calculated. The free atom is in each method's lowest state, which needn't be the real atom's.", "search": "The learned potentials PET-MAD-S v1.6.0 and PET-OMat-S v1.0.0 (with D3) and a third one relaxed 370 random, grown and altered starts, and any that split or came within 4.3 Å of its periodic image was dropped. PBEsol at 420 eV on a 2×2 k-mesh shifted off Γ began to relax 14 of their low structures, and went on with 3, of which 2 had the full settings. A potential also chose some of the relaxations' steps, but every structure here ends on DFT's own forces (at most 0.06 eV/Å, or 0.08 in the other relaxed methods).", "definitions": "A cluster is heaped if an atom sits on top of others, or stands over 1.2 Å above one and clearly further from the slab, so an upright one counts. Any other is called flat, and can be tilted, puckered or even three-dimensional. Either may be a saddle. One under which a bond of the slab has parted counts apart, as reacted. Reactions, alloying and defects weren't searched for. But for their difference, the energies are of the lower of flat and heaped, and a positive binding is a gain.", "known_errors": "This method missed our own marks against measurements. In r²SCAN+rVV10, dimers' binding on metals had a median error of 47% (0.09 eV; always guessing the measured median gives 34%), too strong in 6 of 14, with the right sign in 10 of 11 changes over 0.1 eV. Lone atoms' binding, nearly all on metals, had a median error of 26% (0.53 eV; always guessing the measured median gives 15%), too strong in 21 of 26, with the right sign in 48 of 62 changes over 0.1 eV. Whether the flat cluster of six is the lower gave the observed wetting in 50 of 59 pairs, and wrongly said 'wets' in 9 and 'does not wet' in 0, while guessing that metals alone are wetted gets 50. No nitride, silica or passivated face was among these. A search of twice the effort from another seed, on 25 random pairs of this sort, ended over 0.1 eV lower for 8 of 129 structures and as much higher for 1 (by at most 1.2 eV, or 11% of that one's binding against free atoms). It found 6 forms that the first hadn't, and missed 3. With a denser mesh (and a metal one layer thicker) or a wider sheet, the binding per atom of 12 clusters of four against free atoms moved by at most 0.09 eV (2%). Heaped less flat moved by at most 0.11 eV (10% of its mean size), but for one case whose new search missed the lowest heap, by 2.0 eV.", "doubts": ["Some of these results are doubtful; see the notes after them."], "energies_eV": {"heaped less flat, for the whole cluster (positive if flat is lower)": {"PBEsol": 2.7, "r²SCAN+rVV10": 2.79, "RPBE": 2.34}, "binding per atom, against lone adatoms": {"PBEsol": 0.02, "r²SCAN+rVV10": 0.0, "RPBE": 0.0}, "binding of the last atom, against a lone adatom": {"PBEsol": -0.04, "r²SCAN+rVV10": -0.03, "RPBE": -0.04}, "binding per atom, against free atoms": {"PBEsol": 4.62, "r²SCAN+rVV10": 4.35, "RPBE": 3.59}}, "agreement_on_the_sign": {"heaped less flat, for the whole cluster (positive if flat is lower)": "all 3 methods agree", "binding per atom, against lone adatoms": "too close to tell, as a value is within 0.04 eV of zero"}, "structures_in_PBEsol": {"surface_cell_ang": [[11.91, 0.0], [-5.95, 8.42]], "flat": {"shape": "planar", "raised_atoms": 0, "distances_between_neighbours_ang": [3.26, 3.38], "each_atom's_nearest_in_the_slab_ang": ["Ru 2.54, Ru 2.61", "Ru 2.59, Ru 2.68, Al 2.78", "Ru 2.60, Ru 2.60, Al 2.76"], "heights_over_the_clean_slab's_highest_atom_but_H_ang": [2.13, 2.16, 2.07], "largest_move_of_a_slab_atom_but_H_ang": 0.16, "bader_charge_e": 0.05, "atoms'_Hirshfeld_moments_muB": [0.0, 0.0, 0.0], "moment_of_the_cell_muB": 0.0, "work_function_eV": 4.63, "binding_within_the_cluster_lifted_off_and_frozen_eV": 2.91, "binding_of_that_frozen_cluster_to_the_slab_eV": 10.94, "distance_to_its_periodic_image_ang": 5.4, "atoms_from_its_middle_ang": ["Sb 2.16 1.45 0.01", "Sb -1.17 0.90 0.04", "Sb -0.99 -2.35 -0.05"], "nearest_slab_atoms_ang": ["Ru 3.60 1.42 -2.09", "Ru -2.53 1.46 -2.09", "Ru 0.59 -2.79 -2.07", "Ru -2.57 -2.78 -2.08", "Ru 0.49 1.45 -1.99", "Al -0.99 -0.68 -2.24", "Al 2.00 3.51 -2.13", "Al 2.00 -0.66 -2.12", "Al -0.98 -4.84 -2.10"]}, "heaped": {"shape": "planar", "raised_atoms": 1, "distances_between_neighbours_ang": [2.75, 2.75, 3.34], "each_atom's_nearest_in_the_slab_ang": ["Ru 2.53, Ru 2.65", "Ru 2.53, Ru 2.65", "Ru 4.24"], "heights_over_the_clean_slab's_highest_atom_but_H_ang": [2.18, 2.18, 4.36], "largest_move_of_a_slab_atom_but_H_ang": 0.16, "bader_charge_e": 0.14, "atoms'_Hirshfeld_moments_muB": [0.0, 0.0, 0.0], "moment_of_the_cell_muB": 0.0, "work_function_eV": 4.42, "binding_within_the_cluster_lifted_off_and_frozen_eV": 5.65, "binding_of_that_frozen_cluster_to_the_slab_eV": 5.51, "distance_to_its_periodic_image_ang": 8.6, "atoms_from_its_middle_ang": ["Sb -1.67 -0.02 -0.73", "Sb 1.67 -0.01 -0.73", "Sb 0.00 0.03 1.46"], "nearest_slab_atoms_ang": ["Ru 3.02 -0.01 -2.87", "Ru -3.02 -0.01 -2.87", "Ru 0.00 -0.02 -2.78", "Al 1.48 2.11 -2.94", "Al -1.48 -2.15 -2.94", "Al -1.48 2.11 -2.94", "Al 1.48 -2.14 -2.94"]}}, "lone_adatom": {"binding_against_the_free_atom_eV": {"PBEsol": 4.6, "r²SCAN+rVV10": 4.35, "RPBE": 3.59}, "in_PBEsol": {"each_atom's_nearest_in_the_slab_ang": ["Ru 2.55, Ru 2.55"], "heights_over_the_clean_slab's_highest_atom_but_H_ang": [2.05], "largest_move_of_a_slab_atom_but_H_ang": 0.11, "bader_charge_e": 0.04, "atoms'_Hirshfeld_moments_muB": [0.0], "moment_of_the_cell_muB": 0.0, "work_function_eV": 4.64}}, "free_atom's_unpaired_electrons": {"PBEsol": 3.0, "r²SCAN+rVV10": 3.0, "RPBE": 3.0}, "clean_slab_in_PBEsol": {"work_function_eV": 4.78}, "other_runs": "Those of the lone adatom, the clean slab and the other references are in this pair's record of two atoms, and each smaller cluster's in its own.", "notes_on_the_results": {"doubts": ["The program questioned the state or energy of the flat cluster of 2 in r²SCAN+rVV10 (unconfirmed_state), the heaped cluster in r²SCAN+rVV10 (unconfirmed_state) and the clean slab in r²SCAN+rVV10 (lower_energy_magnetic_state).", "The clean slab is magnetic in r²SCAN+rVV10, which may be an artefact, and the energies there include whatever of that magnetism the metal quenches."]}, "run_times": ["relaxations with a learned potential, and not DFT, 4 runs (67 atoms): 1 to 13 s each on one shared H100.", "search for a cluster's structures on the learned potential PET-MAD-S v1.6.0 (67 atoms): 197 s on 8 vCPUs (Intel Xeon).", "search for a cluster's structures on the learned potential PET-OMat-S v1.0.0 (67 atoms): 148 s on 8 vCPUs (Intel Xeon).", "PBEsol points of a first look at a cluster, in the DFT code, 8 runs (67 atoms): 9 to 13 s each on one H100.", "PBEsol points of a first look at a cluster (first steps chosen on PET-MAD-S v1.6.0, corrected to them), in the DFT code, 4 runs (67 atoms): 16 to 24 s each on one H100.", "PBEsol points of a first look at a cluster (first steps chosen on PET-OMat-S v1.0.0, corrected to them), in the DFT code, 2 runs (67 atoms): 15 to 18 s each on one H100.", "PBEsol points that relax a cluster (first steps chosen on PET-MAD-S v1.6.0, corrected to them), in the DFT code (67 atoms): 26 s on one H100.", "PBEsol points that relax a cluster, with the search for lower states (first steps chosen on PET-OMat-S v1.0.0, corrected to them), in the DFT code, 2 runs (67 atoms): 25 to 40 s each on one H100.", "r²SCAN+rVV10 points that relax a cluster, with the search for lower states (first steps chosen on PET-OMat-S v1.0.0, corrected to them), in the DFT code, 2 runs (67 atoms): 49 to 81 s each on one H100.", "RPBE points that relax a cluster, with the search for lower states (first steps chosen on PET-OMat-S v1.0.0, corrected to them), in the DFT code, 2 runs (67 atoms): 27 to 32 s each on one H100.", "PBEsol single points of a cluster lifted off its slab, with the search for lower states, in the DFT code, 2 runs (3 atoms): 11 to 15 s each on one H100."]}